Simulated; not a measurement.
{"formula": "La6Mg23Se", "space_group": "Fm-3m", "property": "Bader charges", "method": {"name": "r²SCAN, with Bader's analysis of the density", "program": "our DFT code", "known_error": "In our tests on over 100 crystals, our DFT code's and VASP's mean charges of an element differed by 0.01 e in the median, and by about 0.3 e at most, in perchlorates, where our DFT code's match a calculation with all the electrons."}, "notes": ["Sites are numbered by element in the order of the structure's list, and are given only where an element's atoms differ by 0.05 e or more.", "A Bader charge is not an oxidation state: in a salt it's usually smaller, and in an alloy it also counts how the atoms share the space.", "Our own script averages the atoms' charges, and gives any maximum of the density on a bond between two like atoms of a non-metal or metalloid to those atoms.", "Electrons between the atoms, as in an electride, count as an atom's unless the density has a maximum there."], "values": {"mean_charges_e": {"La": 1.09, "Mg": -0.22, "Se": -1.52}, "charges_of_unlike_sites_e": {"Mg1": 0.44, "Mg2": 0.0, "Mg3": 0.05, "Mg4": -0.74}, "mean_basin_volumes_Å3": {"La": 29.6, "Mg": 25.0, "Se": 32.1}}, "structure": {"cell": {"a": 14.634}, "sites": [["La", "24e", 0.2919, 0, 0], ["Mg", "4a", 0, 0, 0], ["Mg", "24d", 0, 0.25, 0.25], ["Mg", "32f", 0.1227, 0.1227, 0.1227], ["Mg", "32f", 0.3274, 0.3274, 0.3274], ["Se", "4b", 0.5, 0.5, 0.5]], "relaxed_in": "r²SCAN", "starting_structure": "a guess, made by putting other elements into another crystal's structure, and relaxing or resizing it with learned potentials"}, "ground_state": {"method": "r²SCAN", "program": "our DFT code", "energy_above_hull_meV_per_atom": 0, "magnetic_order": "none"}, "run_times": {"this_property": ["Our DFT code, r²SCAN single point with Bader charges (30 atoms, 5×5×5 k-mesh): 18 s on 16 vCPUs (AMD EPYC)."]}}